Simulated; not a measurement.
{"material": "A monolayer of Pb₂STe (Pb and S above, Pb and Te below), of SnS's type, with 180° walls", "series": ["180° walls in monolayers of SnS's type, with X and S above, X and Te below: the element X changes", "180° walls in monolayers of SnS's type, with Pb and X above, Pb and Te below: the element X changes", "180° walls in monolayers of SnS's type, with Pb and S above, Pb and X below: the element X changes"], "method": "Plane-wave PAW DFT in VASP, with static nuclei and no spin or spin–orbit coupling, for a free-standing layer. The layer's type of structure is assumed, and it may never have been made in that form. Stripes of the two polarities, with two uncharged walls along the first lattice vector, are relaxed in r²SCAN+rVV10, PBEsol and LDA, each on its own uniform layer's lattice, at 400 eV and 8×1 k-points in the wider cell. The starts aren't shaken, so a wall may be at a minimum or at the top of its barrier to motion, and no reconstruction was searched for. The FFT grids are set by hand, so that compared runs share them, and VASP warns wherever one is under its accurate size.", "definitions": "The layer has two puckered planes, in a rectangular cell of 4 atoms. Its polar shift is the metals' along x (armchair), against the chalcogens that they face across the layer. A wall's energy is half the stripes' over the uniform layer's in the same cell, per length, and is negative if stripes are preferred. It's a lone wall's only where the stripes reach nearly the whole uniform shift. Its width is twice the uniform shift over the steepest gradient between rows, and so can't be much under their spacing. This layer's rows alternate even with no walls, so for the width and the share each row's shift is scaled by its own uniform one. The share is then a mean over neighbouring rows.", "known_errors": ["These walls weren't checked against measurements. Their energy follows the depth of the polar well, which differs widely between the methods."], "walls that start on a row with an upper metal, in a period of 6 cells": {"energy_of_a_wall_meV_per_A": {"r²SCAN+rVV10": 22.5, "PBEsol": 15.92, "LDA": 13.88}, "share_of_the_uniform_shift_that_the_stripes_reach": {"r²SCAN+rVV10": 0.92, "PBEsol": 0.95, "LDA": 0.91}, "r²SCAN+rVV10": {"distance_between_walls_A": 13.2, "polar_shift_of_each_row_A": [0.0, 0.083, 0.446, 0.116, 0.446, 0.083, 0.0, -0.083, -0.446, -0.116, -0.446, -0.083], "polar_shifts_of_the_first_two_rows_with_no_walls_A": [0.413, 0.151]}}, "walls that start on a row with an upper metal, in a period of 10 cells": {"energy_of_a_wall_meV_per_A": {"r²SCAN+rVV10": 22.72, "PBEsol": 16.03, "LDA": 14.04}, "width_A": {"r²SCAN+rVV10": 7.9, "PBEsol": 8.2, "LDA": 8.4}, "share_of_the_uniform_shift_that_the_stripes_reach": {"r²SCAN+rVV10": 0.98, "PBEsol": 0.99, "LDA": 0.98}, "r²SCAN+rVV10": {"distance_between_walls_A": 22.0, "polar_shift_of_each_row_A": [0.0, 0.085, 0.444, 0.132, 0.411, 0.144, 0.411, 0.132, 0.444, 0.085, 0.0, -0.085, -0.444, -0.132, -0.411, -0.144, -0.411, -0.132, -0.444, -0.085], "polar_shifts_of_the_first_two_rows_with_no_walls_A": [0.413, 0.151]}}, "walls that start between two rows, in a period of 6 cells": {"they_relax_to_another_form": {"change": "The whole layer's shift turns partly along y.", "its_energy_over_the_uniform_layer's_meV_per_cell": {"LDA": 17.5}}, "it_ends": {"r²SCAN+rVV10": "on a row with a lower metal"}, "energy_of_a_wall_meV_per_A": {"r²SCAN+rVV10": 19.47, "PBEsol": 14.97}, "share_of_the_uniform_shift_that_the_stripes_reach": {"r²SCAN+rVV10": 0.92, "PBEsol": 0.94}, "r²SCAN+rVV10": {"distance_between_walls_A": 13.2, "polar_shift_of_each_row_A": [-0.361, 0.019, 0.373, 0.131, 0.403, 0.132, 0.361, -0.019, -0.373, -0.131, -0.403, -0.132], "polar_shifts_of_the_first_two_rows_with_no_walls_A": [0.413, 0.151]}}, "walls that start between two rows, in a period of 10 cells": {"it_ends": {"r²SCAN+rVV10": "on a row with a lower metal", "PBEsol": "on a row with a lower metal"}, "energy_of_a_wall_meV_per_A": {"r²SCAN+rVV10": 19.83, "PBEsol": 15.24, "LDA": 13.71}, "width_A": {"r²SCAN+rVV10": 4.6, "PBEsol": 5.1, "LDA": 5.8}, "share_of_the_uniform_shift_that_the_stripes_reach": {"r²SCAN+rVV10": 0.96, "PBEsol": 0.98, "LDA": 0.98}, "r²SCAN+rVV10": {"distance_between_walls_A": 22.0, "polar_shift_of_each_row_A": [-0.355, 0.014, 0.377, 0.134, 0.408, 0.141, 0.406, 0.142, 0.408, 0.136, 0.355, -0.014, -0.377, -0.134, -0.408, -0.141, -0.406, -0.142, -0.408, -0.136], "polar_shifts_of_the_first_two_rows_with_no_walls_A": [0.413, 0.151]}}, "walls that start on a row with a lower metal, in a period of 6 cells": {"energy_of_a_wall_meV_per_A": {"r²SCAN+rVV10": 19.46, "PBEsol": 15.0, "LDA": 13.44}, "share_of_the_uniform_shift_that_the_stripes_reach": {"r²SCAN+rVV10": 0.92, "PBEsol": 0.94, "LDA": 0.92}, "r²SCAN+rVV10": {"distance_between_walls_A": 13.2, "polar_shift_of_each_row_A": [-0.364, 0.0, 0.364, 0.129, 0.409, 0.129, 0.364, 0.0, -0.364, -0.129, -0.409, -0.129], "polar_shifts_of_the_first_two_rows_with_no_walls_A": [0.413, 0.151]}}, "walls that start on a row with a lower metal, in a period of 10 cells": {"energy_of_a_wall_meV_per_A": {"r²SCAN+rVV10": 19.8, "PBEsol": 15.22, "LDA": 13.68}, "width_A": {"r²SCAN+rVV10": 4.9, "PBEsol": 5.4, "LDA": 6.0}, "share_of_the_uniform_shift_that_the_stripes_reach": {"r²SCAN+rVV10": 0.97, "PBEsol": 0.98, "LDA": 0.97}, "r²SCAN+rVV10": {"distance_between_walls_A": 22.0, "polar_shift_of_each_row_A": [-0.363, 0.0, 0.363, 0.134, 0.41, 0.142, 0.409, 0.142, 0.41, 0.134, 0.363, 0.0, -0.363, -0.134, -0.41, -0.142, -0.409, -0.142, -0.41, -0.134], "polar_shifts_of_the_first_two_rows_with_no_walls_A": [0.413, 0.151]}}, "lower_wall_in_the_wider_stripes": {"r²SCAN+rVV10": "on a row with a lower metal", "PBEsol": "on a row with a lower metal", "LDA": "too close to tell"}, "methods_agree_on_its_energy's_sign": "yes", "r²SCAN+rVV10_structure_of_the_wider_stripes_with_walls_on_a_row_with_a_lower_metal": {"cell_A": [[4.5962, 0.0, 0.0], [0.0, 44.0207, 0.0], [0.0, 0.0, 17.0]], "fractional_positions": {"Pb": "0.9598 0.0005 0.5852; 0.5434 0.0500 0.4224; 0.1271 0.0995 0.5852; 0.5583 0.1501 0.4242; 0.1406 0.1999 0.5881; 0.5638 0.2500 0.4252; 0.1409 0.3000 0.5886; 0.5638 0.3500 0.4252; 0.1406 0.4001 0.5881; 0.5583 0.4499 0.4242; 0.1271 0.5005 0.5852; 0.5434 0.5500 0.4224; 0.9598 0.5995 0.5852; 0.5286 0.6501 0.4242; 0.9463 0.6999 0.5881; 0.5230 0.7500 0.4252; 0.9459 0.8000 0.5886; 0.5230 0.8500 0.4252; 0.9463 0.9001 0.5881; 0.5286 0.9499 0.4242", "S": "0.5434 0.0500 0.5796; 0.5292 0.1495 0.5816; 0.5329 0.2499 0.5826; 0.5329 0.3501 0.5826; 0.5292 0.4505 0.5816; 0.5434 0.5500 0.5796; 0.5576 0.6495 0.5816; 0.5539 0.7499 0.5826; 0.5539 0.8501 0.5826; 0.5576 0.9505 0.5816", "Te": "0.0388 0.9999 0.4106; 0.0480 0.1001 0.4106; 0.0513 0.2001 0.4134; 0.0520 0.3000 0.4138; 0.0513 0.3999 0.4134; 0.0480 0.4999 0.4106; 0.0388 0.6001 0.4106; 0.0355 0.7001 0.4134; 0.0349 0.8000 0.4138; 0.0355 0.8999 0.4134"}}, "run_times": ["r²SCAN+rVV10 relaxation in VASP, 3 runs (4 atoms): 341 to 772 s each on 16 vCPUs (AMD EPYC, Intel Xeon).", "r²SCAN+rVV10 relaxation in VASP, 10 runs (24 to 40 atoms): 487 to 6,820 s each on 32 vCPUs (AMD EPYC).", "PBEsol relaxation in VASP (4 atoms): 631 s on 8 vCPUs (AMD EPYC).", "PBEsol relaxation in VASP (4 atoms): 488 s on 16 vCPUs (AMD EPYC).", "PBEsol relaxation in VASP, 12 runs (24 to 40 atoms): 198 to 2,308 s each on 32 vCPUs (AMD EPYC, Intel Xeon).", "LDA relaxation in VASP (4 atoms): 574 s on 8 vCPUs (AMD EPYC).", "LDA relaxation in VASP (4 atoms): 269 s on 16 vCPUs (AMD EPYC).", "LDA relaxation in VASP, 14 runs (24 to 40 atoms): 223 to 2,840 s each on 32 vCPUs (AMD EPYC, Intel Xeon)."]}